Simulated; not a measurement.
{"reaction": "MoO2F2 + AlI3 → MoO2FI + AlFI2", "what": "Exchange of ligands in the gas: F on Mo changes places with I on the Al of AlI3.", "about": "One reaction of two uncharged molecules in the gas. The first is a precursor for atomic layer or chemical vapour deposition, a fragment of one or the product of its earlier exchanges, and the other a co-reactant, etchant, by-product or radical that it may meet. Such reactions run where doses overlap, and are only analogues of those on a surface. The reaction was listed by rule, so the same pair may react faster in another way, and its molecules may never have been made. Each is taken as a monomer, though some, such as BH3 and many of Al's, dimerise. Formulas show which atoms are joined, and no multiple bonds.", "method": {"program": "PySCF 2.15.1, in Gaussian basis sets with density fitting. Elements beyond Kr have scalar-relativistic core potentials, and lighter ones no relativity.", "search": "The learned potential OrbMol-v2 searched each molecule's shapes, conformers and spins. It sought the path from random guesses with the bonds half made, and by drawing the free molecules together, and followed each saddle down on both sides. Isomers of one complex are taken to interconvert freely.", "structures": "The lowest few forms of each molecule and the lowest path's saddles were relaxed in ωB97X-D3(BJ), in def2-TZVP with def2-SVP on C and H. So were that path's intermediates, and the reactants' complex and the deepest one where the potential binds them by over 34 kJ/mol, in one whole spin. That functional also gave the harmonic vibrations (by finite differences), the dipoles, the Mayer bond orders and the Hirshfeld charges, whose free atoms are spherical, spin-restricted Hartree–Fock ones.", "energies": "Single points on those structures in def2-TZVPD, with no counterpoise correction. ωB97M-V is the main method, and each molecule has the spin that is lowest in it. Open shells are unrestricted, and so is a singlet saddle, pair's complex or molecule with a partly filled d shell, where ωB97X-D3(BJ) finds that lower. Those states were tested for stability only in that functional, from which the others start. The d⁰ molecules of Cr, Ru and Os were tested too, unless a doubt says otherwise, but are taken as open shells only where all four functionals prefer that by 8 kJ/mol or more, since exact exchange favours it. Other singlet molecules are restricted and untested. r²SCAN has no exact exchange, and usually puts barriers too low. Spin–orbit coupling is left out, but for the levels of free O, OH and halogen atoms, which are from separate first-order PBE0 runs in our DFT code.", "CCSD(T)": "On restricted Hartree–Fock orbitals with a frozen core, in def2-TZVPP, plus MP2's change on going to def2-QZVPP. It isn't extrapolated to a complete basis. Transition metals' outer s and p shells, and the d shells of Ga to Br and In to I, are correlated in these valence bases with no counterpoise correction, which overbinds their saddles and complexes (by up to 26 kJ/mol, or 39%, in a few tests in MP2).", "thermal_terms": "Ideal gases at 1 bar, of rigid rotors with unscaled harmonic vibrations, each in one conformer. The entropy of modes under about 100 cm⁻¹ is damped by Grimme's formula. All the methods share these terms.", "rates": "Transition-state theory from the free reactants over each saddle, with Eckart's tunnelling. That is in series with their meeting, as hard spheres 5 Å across, and with the products' parting, by detailed balance with such a meeting (or for a single product, with its falling apart at kT/h). They're forward rates, in the limit of high pressure, with any complex in a steady state. An error of 10 kJ/mol changes one eightfold at 300 °C. The shared entropies' error can be tenfold too, and isn't in the spread."}, "known_errors": ["Against measurements on small molecules, ωB97M-V missed three of our five marks. Its reaction enthalpies are off by 7 kJ/mol on average (8%) in 27 cases with no transition metal, which passed, and by 20 (24%) in 14 with one, which missed. Its 16 rates of abstraction are off threefold on average, which passed. Its 12 other rates are off twentyfold, and their changes between like cases by 106%, which missed. The worst are its only two of transition metals: Ti(NMe2)4 with NH3 is ten million times too slow, for no known reason, and Fe(CO)4 with H2, which changes spin, 20,000 times too fast. Its 20 activation energies are off by 7 kJ/mol (42%), which missed. In that order CCSD(T), which lacks that Ti case, is off by 6%, 16%, elevenfold, eightfold and 21%. Four more cases have no calculated rate. Nearly all the rates are of silanes and germanes, and none is of Mo, W, Ru, Rh or Ir, nor of an exchange between centres, a silylation, an addition to an oxo or a transfer of O.", "In 47 random cases with a rate, most of them small, a separate search from other random starts gave one over ten times higher in 1 (2%), by 300,000 times, and over ten times lower in 2.", "DFT refines only the potential's lowest saddle for a stage, unless that fails. "], "molecules": {"MoO2F2": {"spin": "singlet", "reacting_bonds": ["Mo–F 1.84 Å, order 0.82"], "charges_e": ["Mo +1.10"], "dipole_D": 0.82, "symmetry_number": 2}, "AlI3": {"spin": "singlet", "reacting_bonds": ["Al–I 2.43 Å, order 1.29"], "charges_e": ["Al +0.35"], "dipole_D": 0.01, "symmetry_number": 6}, "MoO2FI": {"spin": "singlet", "reacting_bonds": ["Mo–I 2.58 Å, order 1.11"], "charges_e": ["Mo +0.92"], "dipole_D": 1.53, "symmetry_number": 1}, "AlFI2": {"spin": "singlet", "reacting_bonds": ["Al–F 1.64 Å, order 1.14"], "charges_e": ["Al +0.50"], "dipole_D": 0.93, "symmetry_number": 2}}, "reaction_enthalpy_at_298_K_kJ_mol": {"ωB97M-V": -29.6, "PW6B95-D3(BJ)": -33.8, "PBE0-D3(BJ)": -28.6, "r²SCAN-D4": -31.7, "CCSD(T)": -45.1, "range": "16.5 kJ/mol, 49% of their mean size", "signs": "agree"}, "of_which_zero_point_kJ_mol": 0.1, "reaction_entropy_at_298_K_J_mol_K": 19.2, "ωB97M-V_reaction_free_energy_at_1_bar_kJ_mol": {"100 °C": -37.0, "200 °C": -39.3, "300 °C": -41.7, "400 °C": -44.1}, "paths": [{"whole_spin": "singlet", "tries": 64, "path": "The lowest found. A lower one may exist.", "stages": [{"no_saddle_in_DFT": "On the potential the free reactants can fall together into an intermediate with both the old and the new bonds with no barrier. ωB97X-D3(BJ) single points at 26 places on that approach, from +1 to -140 kJ/mol over those molecules in their lowest spins, rise by 4 kJ/mol, so there may be a barrier of up to about that, but a search from their top found no saddle of this reaction."}, {"no_barrier": "On the potential the free products can fall together into an intermediate with both the old and the new bonds with no barrier. ωB97X-D3(BJ) single points at 21 places on that approach, from +1 to -97 kJ/mol over those molecules in their lowest spins, show none over 4 kJ/mol, though one between two of them wouldn't show, and that functional and basis tend to bind more than ωB97M-V does."}], "lowest_complexes_found": [{"what": "the products' complex", "enthalpy_over_the_free_reactants_at_298_K_kJ_mol": {"ωB97M-V": -133.2, "PW6B95-D3(BJ)": -144.0, "PBE0-D3(BJ)": -132.5, "r²SCAN-D4": -141.8, "range": "11.5 kJ/mol, 8% of their mean size", "signs": "agree"}, "entropy_at_298_K_J_mol_K": -173.4, "parting": ["Mo–F 2.35 Å, order 0.23", "Al–I 4.08 Å, order 0.00"], "forming": ["Mo–I 2.55 Å, order 1.34", "Al–F 1.73 Å, order 0.77"], "other_bonds_between_the_two": ["O–Al 1.88 Å, order 0.64"], "charge_on_the_first_reactants_atoms_e": -0.07}, {"what": "an intermediate with both the old and the new bonds", "enthalpy_over_the_free_reactants_at_298_K_kJ_mol": {"ωB97M-V": -97.0, "PW6B95-D3(BJ)": -102.2, "PBE0-D3(BJ)": -95.0, "r²SCAN-D4": -93.6, "range": "8.6 kJ/mol, 9% of their mean size", "signs": "agree"}, "entropy_at_298_K_J_mol_K": -163.8, "parting": ["Mo–F 2.24 Å, order 0.24", "Al–I 2.64 Å, order 0.55"], "forming": ["Mo–I 2.72 Å, order 0.84", "Al–F 1.74 Å, order 0.74"], "charge_on_the_first_reactants_atoms_e": -0.09}, {"what": "the reactants' complex", "enthalpy_over_the_free_reactants_at_298_K_kJ_mol": {"ωB97M-V": -93.1, "PW6B95-D3(BJ)": -99.8, "PBE0-D3(BJ)": -96.5, "r²SCAN-D4": -98.1, "range": "6.7 kJ/mol, 7% of their mean size", "signs": "agree"}, "entropy_at_298_K_J_mol_K": -168.8, "parting": ["Mo–F 1.85 Å, order 0.86", "Al–I 2.61 Å, order 0.60"], "forming": ["Mo–I 2.83 Å, order 0.82", "Al–F 4.42 Å, order 0.00"], "other_bonds_between_the_two": ["O–Al 1.81 Å, order 0.72"], "charge_on_the_first_reactants_atoms_e": -0.02}]}], "rates": {"no_saddle": "The methods enter only by the reaction's free energy, so their agreement says nothing of the rate's error.", "°C": [100, 200, 300, 400], "log10_rate_constant_cm3_per_molecule_and_s": {"hard spheres": [-9.7, -9.6, -9.6, -9.6]}, "ωB97M-V_log10_chance_per_collision": [0.0, 0.0, 0.0, 0.0], "ωB97M-V_limited_at_300_°C_by": "the reactants' meeting, so this is only a ceiling, and the need to line up can make the real rate far lower"}, "doubts": ["Some of these results are doubtful; see the notes after them."], "notes_on_the_results": {"doubts": ["A stage of the singlet path has no saddle in DFT, and its rate takes that stage to be no bottleneck."]}, "run_times": ["search over shapes, conformers and spins, with the learned potential OrbMol-v2, 4 runs (4 to 5 atoms): 13 to 18 s each on 4 vCPUs (AMD EPYC).", "ωB97X-D3(BJ) relaxations and vibrations, and single points in four functionals, in PySCF, 4 runs (4 to 5 atoms): 112 to 244 s each on 8 vCPUs (AMD EPYC).", "search for a reaction's path, with the learned potential OrbMol-v2 (9 atoms): 120 s on 16 vCPUs (Intel Xeon).", "ωB97X-D3(BJ) single points along a path, and a saddle search from its top, in PySCF (9 atoms): 2,686 s on 16 vCPUs (AMD EPYC).", "ωB97X-D3(BJ) single points along a path, in PySCF (9 atoms): 811 s on 16 vCPUs (Intel Xeon).", "ωB97X-D3(BJ) relaxation of a complex, its vibrations, and single points in four functionals, in PySCF, 3 runs (9 atoms): 1,274 to 1,805 s each on 16 vCPUs (AMD EPYC, Intel Xeon).", "CCSD(T) in a triple-zeta basis, and MP2 in that and a quadruple-zeta one, in PySCF, 4 runs (4 to 5 atoms): 117 to 484 s each on 8 vCPUs (AMD EPYC)."]}